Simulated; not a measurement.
{"material": "amorphous Si₇₆Y₁₃Ti₆La₅ oxide", "family": "silicate, aluminate and oxynitride glasses", "design": {"Al": 0, "Mg": 0, "Sr": 0, "La": 5, "Y": 13, "Sc": 0, "Ta": 0, "Ti": 6, "nitrogen": 0}, "nominal_atomic_percent": {"Si": 26.12, "Y": 4.47, "Ti": 2.06, "La": 1.72, "O": 65.64}, "method": "One small cell of this glass, which a learned potential quenched from the melt. r²SCAN in the DFT code relaxed the atoms without spin, in a cell whose volume the potential had set, and HSE06 was run on the result. A gap lies between a cell's highest filled and lowest empty levels at Γ, so tail and defect states count. The formation energy is from the elements' crystals and O₂ and N₂ molecules, with no correction. The quench is many orders of magnitude faster than any real melt's, and the glass has no hydrogen or pores, so a deposited film may be denser or lighter. This composition may crystallise or unmix when it is really melted.", "check_against_measurements": "None of these values has been checked against measurements.", "atoms_in_the_cell": {"La": 2, "O": 53, "Si": 21, "Ti": 1, "Y": 4}, "shows_crystalline_order": false, "formation_energy_ev_per_atom": -3.095, "r2scan_gap_ev": 3.673, "hse06_gap_ev": 4.991, "relaxation": {"converged": true, "steps": 9, "energy_change_ev": -0.115, "largest_force_left_ev_per_angstrom": 0.044}, "structure_from_the_learned_potential": {"cubic_cell_side_angstrom": 10.734, "positions_angstrom": {"La": [[2.452, 5.979, 1.48], [3.535, 7.385, 5.645]], "O": [[5.983, 7.126, 6.865], [9.578, 1.569, 0.244], [0.828, 0.175, 0.718], [1.192, 2.712, 1.092], [8.532, 4.388, 3.143], [6.431, 8.607, 2.329], [7.629, 5.13, 6.571], [7.483, 1.281, 6.081], [1.089, 6.468, 9.905], [6.914, 9.177, 8.355], [0.387, 5.322, 2.874], [9.811, 2.012, 5.307], [10.264, 1.438, 2.764], [5.128, 0.155, 9.481], [5.079, 4.148, 2.872], [7.128, 6.861, 4.503], [10.216, 5.279, 7.377], [8.241, 5.324, 9.142], [1.471, 7.877, 4.382], [9.048, 6.93, 2.673], [8.041, 10.731, 1.802], [8.43, 9.133, 3.843], [3.308, 1.734, 10.537], [4.971, 0.759, 6.064], [5.25, 5.281, 5.323], [7.058, 6.457, 0.566], [1.203, 2.691, 9.19], [2.767, 9.8, 5.365], [9.245, 5.116, 0.813], [4.422, 9.083, 7.292], [4.571, 6.912, 1.344], [5.962, 8.73, 10.613], [3.198, 9.89, 0.349], [2.137, 9.843, 2.766], [2.421, 1.549, 6.622], [9.661, 0.652, 7.533], [2.737, 4.385, 10.461], [2.699, 0.005, 8.606], [0.408, 9.107, 9.236], [1.475, 3.971, 6.168], [3.719, 3.211, 4.969], [1.091, 8.272, 0.902], [9.423, 7.481, 10.392], [6.438, 0.18, 3.812], [0.331, 10.449, 4.586], [1.491, 2.081, 4.261], [9.616, 7.121, 5.261], [7.131, 2.374, 0.892], [8.732, 3.093, 7.584], [7.62, 0.178, 10.075], [2.098, 6.426, 6.847], [6.593, 9.467, 5.84], [3.093, 5.605, 3.914]], "Si": [[8.923, 1.755, 6.66], [1.577, 9.47, 4.264], [3.598, 0.255, 9.939], [6.001, 8.738, 7.13], [0.077, 1.302, 4.283], [0.096, 1.547, 1.284], [0.297, 7.833, 10.168], [6.398, 0.308, 5.433], [7.314, 9.847, 2.924], [9.57, 5.39, 2.443], [8.753, 4.717, 7.678], [8.598, 7.543, 4.127], [8.025, 1.093, 0.609], [5.948, 7.668, 1.075], [6.423, 9.936, 9.683], [1.829, 9.702, 1.202], [4.28, 4.511, 4.202], [8.511, 6.161, 10.511], [2.271, 2.744, 5.529], [2.16, 2.891, 10.489], [6.612, 6.054, 5.784]], "Ti": [[3.474, 0.046, 6.777]], "Y": [[0.585, 5.871, 5.211], [0.422, 0.472, 8.916], [6.881, 4.227, 1.809], [1.424, 4.939, 8.324]]}}, "structure_relaxed_by_dft": {"cubic_cell_side_angstrom": 10.734, "positions_angstrom": {"La": [[2.436, 5.945, 1.479], [3.556, 7.408, 5.68]], "O": [[5.998, 7.17, 6.83], [9.585, 1.544, 0.243], [0.838, 0.172, 0.746], [1.156, 2.723, 1.091], [8.547, 4.35, 3.168], [6.429, 8.579, 2.347], [7.637, 5.165, 6.576], [7.471, 1.321, 6.052], [1.057, 6.44, 9.95], [6.927, 9.209, 8.339], [0.392, 5.315, 2.863], [9.817, 2.057, 5.311], [10.241, 1.437, 2.773], [5.11, 0.146, 9.51], [5.069, 4.247, 2.86], [7.154, 6.837, 4.48], [10.212, 5.289, 7.415], [8.223, 5.326, 9.163], [1.475, 7.891, 4.403], [9.039, 6.896, 2.651], [8.08, 10.644, 1.748], [8.462, 9.106, 3.841], [3.271, 1.699, 10.57], [4.973, 0.75, 5.97], [5.234, 5.328, 5.33], [7.039, 6.43, 0.6], [1.196, 2.655, 9.185], [2.76, 9.805, 5.376], [9.209, 5.073, 0.831], [4.462, 9.128, 7.268], [4.539, 6.959, 1.323], [6.0, 8.736, 10.619], [3.155, 9.845, 0.318], [2.143, 9.833, 2.779], [2.449, 1.556, 6.563], [9.637, 0.666, 7.512], [2.722, 4.354, 10.467], [2.688, 0.034, 8.584], [0.387, 9.099, 9.29], [1.487, 3.967, 6.192], [3.74, 3.232, 4.948], [1.066, 8.253, 0.952], [9.402, 7.469, 10.423], [6.504, 0.189, 3.768], [0.346, 10.49, 4.602], [1.482, 2.145, 4.236], [9.628, 7.084, 5.24], [7.125, 2.306, 0.928], [8.717, 3.113, 7.58], [7.624, 0.208, 10.025], [2.123, 6.422, 6.876], [6.639, 9.491, 5.817], [3.055, 5.619, 3.95]], "Si": [[8.912, 1.782, 6.65], [1.572, 9.482, 4.277], [3.564, 0.235, 9.936], [6.03, 8.769, 7.108], [0.084, 1.34, 4.287], [0.093, 1.531, 1.299], [0.275, 7.823, 10.213], [6.424, 0.313, 5.386], [7.347, 9.808, 2.909], [9.572, 5.358, 2.452], [8.739, 4.739, 7.693], [8.624, 7.508, 4.106], [8.034, 1.057, 0.601], [5.945, 7.663, 1.078], [6.425, 9.947, 9.674], [1.817, 9.682, 1.216], [4.274, 4.561, 4.2], [8.501, 6.144, 10.544], [2.288, 2.776, 5.506], [2.131, 2.863, 10.489], [6.615, 6.069, 5.777]], "Ti": [[3.492, 0.077, 6.747]], "Y": [[0.632, 5.877, 5.2], [0.377, 0.468, 8.921], [6.908, 4.174, 1.832], [1.416, 4.925, 8.337]]}}, "run_times": ["a learned potential's quench at 7 K/ps in LAMMPS, 4 melts to a run, 4 runs (399 to 401 atoms): 3,864 to 3,896 s each on 4 vCPUs (AMD EPYC).", "a learned potential's quench of 6 small cells in LAMMPS (79 atoms): 203 s on 4 vCPUs (AMD EPYC).", "r²SCAN relaxation, 6 runs (79 to 81 atoms): 48 to 97 s each on 16 vCPUs (AMD EPYC).", "r²SCAN single point, 6 runs (79 to 81 atoms): 7 to 12 s each on 16 vCPUs (AMD EPYC).", "HSE06 single point, 6 runs (79 to 81 atoms): 14 to 25 s each on 16 vCPUs (AMD EPYC)."]}